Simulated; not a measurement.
{"series": "Pairs of Ta on a site of Hf with a defect on a site of O in monoclinic HfO2, at the charge 0", "what_changes": "the partner", "about": "These values are gathered from the members' own records, and the series may have further members that aren't given here. A pair of members is compared in the methods that have both. The methods disagree on it if two put it in opposite orders, each by more than any stated margin, and it's otherwise too close to tell if one is within that margin. Signs are counted likewise. A percentage is null where the mean size is within the margin. Agreement between methods doesn't show that they're right.", "quantities": [{"quantity": "the relaxation volume, in Å³", "methods_and_checks": ["Plane-wave PAW DFT, from supercells' stresses, with each method on its own lattice. Against measurements, and as a share of their mean size, HSE06 missed the volumes of 12 dopants in Si, Ge, GaAs and diamond by 20% on average, the pressure shifts of 16 levels in Si, Ge, GaAs and InP by 19%, and the traceless dipoles of 6 defects in Si and diamond by 26%, with every clear sign right. Most of those levels' shifts are largely the band's own. No other host was checked, and so no oxide or nitride."], "members": [{"member": "N on a site of O", "HSE06": -2.4, "DD-r²SCAN": -2.0, "r²SCAN": -1.9}, {"member": "S on a site of O", "HSE06": 2.7, "DD-r²SCAN": 1.7, "r²SCAN": 2.3}], "agreement": {"margin": 0.7, "all methods": {"on_each_member's_sign": {"agree": 2, "disagree": 0}, "on_each_pair's_order": {"agree": 1, "disagree": 0}}, "DD-r²SCAN against HSE06": {"on_each_member's_sign": {"agree": 2, "disagree": 0}, "on_each_pair's_order": {"agree": 1, "disagree": 0}, "mean_difference": -0.3, "mean_absolute_difference_as_percent_of_the_mean_size": 27.5, "mean_absolute_difference_in_changes_between_members_as_percent_of_their_mean_size": 27.5}, "r²SCAN against HSE06": {"on_each_member's_sign": {"agree": 2, "disagree": 0}, "on_each_pair's_order": {"agree": 1, "disagree": 0}, "mean_difference": 0.05, "mean_absolute_difference_as_percent_of_the_mean_size": 17.6, "mean_absolute_difference_in_changes_between_members_as_percent_of_their_mean_size": 17.6}}}]}